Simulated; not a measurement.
{"formula": "Ba3In2Te6", "space_group": "C2/c", "property": "Bader charges", "method": {"name": "r²SCAN+rVV10, with Bader's analysis of the density", "program": "our DFT code", "known_error": "In our tests on over 100 crystals, our DFT code's and VASP's mean charges of an element differed by 0.01 e in the median, and by about 0.3 e at most, in perchlorates, where our DFT code's match a calculation with all the electrons."}, "notes": ["Sites are numbered by element in the order of the structure's list, and are given only where an element's atoms differ by 0.05 e or more.", "A Bader charge is not an oxidation state: in a salt it's usually smaller, and in an alloy it also counts how the atoms share the space.", "Our own script averages the atoms' charges, and gives any maximum of the density on a bond between two like atoms of a non-metal or metalloid to those atoms.", "The values leave out spin–orbit coupling.", "The remaining notes are on the crystal's structure and ground state.", "The gap in r²SCAN+rVV10 is typically 20 to 30% too narrow, by our tests.", "With spin–orbit coupling a gap in r²SCAN+rVV10 is usually too narrow, so it needn't be nearer the real one than the gap without."], "caution": "The crystal's structure or ground state is in some doubt; see the notes after the results.", "values": {"mean_charges_e": {"Ba": 1.45, "In": 0.78, "Te": -0.99}, "charges_of_unlike_sites_e": {"Te1": -1.07, "Te2": -0.99, "Te3": -0.89}, "mean_basin_volumes_Å3": {"Ba": 30.5, "In": 22.4, "Te": 47.9}}, "structure": {"cell": {"a": 10.348, "b": 16.103, "c": 10.199, "beta": 89.98}, "sites": [["Ba", "4e", 0, 0.0365, 0.25], ["Ba", "8f", 0.0828, 0.3586, 0.0113], ["In", "8f", 0.1813, 0.1568, 0.5737], ["Te", "8f", 0.0809, 0.1357, 0.9586], ["Te", "8f", 0.1688, 0.4647, 0.3168], ["Te", "8f", 0.2138, 0.3147, 0.6832]], "relaxed_in": "r²SCAN+rVV10", "starting_structure": "a guess, made by putting other elements into a known structure and scaling its cell"}, "ground_state": {"method": "r²SCAN+rVV10", "program": "our DFT code", "energy_above_hull_meV_per_atom": 52, "magnetic_order": "none"}, "notes_on_the_results": {"notes": ["The remaining notes are on the crystal's structure and ground state.", "The ground state's band edges weren't searched for again with spin–orbit coupling, so its gap with that may be too wide."]}, "run_times": {"this_property": ["Our DFT code, r²SCAN+rVV10 single point with Bader charges (22 atoms, 48 k-points): 18 s on 16 vCPUs (AMD EPYC)."]}}